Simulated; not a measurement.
{"material": "amorphous Si₇₃Al₂₂Ti₅ oxynitride with 24% N", "family": "silicate, aluminate and oxynitride glasses", "design": {"Al": 22, "Mg": 0, "Sr": 0, "La": 0, "Y": 0, "Sc": 0, "Ta": 0, "Ti": 5, "nitrogen": 24}, "nominal_atomic_percent": {"Si": 27.16, "Al": 8.19, "Ti": 1.86, "O": 47.72, "N": 15.07}, "method": "One small cell of this glass, which a learned potential quenched from the melt. r²SCAN in the DFT code relaxed the atoms without spin, in a cell whose volume the potential had set, and HSE06 was run on the result. A gap lies between a cell's highest filled and lowest empty levels at Γ, so tail and defect states count. The formation energy is from the elements' crystals and O₂ and N₂ molecules, with no correction. The quench is many orders of magnitude faster than any real melt's, and the glass has no hydrogen or pores, so a deposited film may be denser or lighter. This composition may crystallise, unmix or lose nitrogen when it is really melted.", "check_against_measurements": "None of these values has been checked against measurements.", "atoms_in_the_cell": {"Al": 6, "N": 12, "O": 37, "Si": 21, "Ti": 2}, "shows_crystalline_order": false, "formation_energy_ev_per_atom": -2.469, "r2scan_gap_ev": 2.602, "hse06_gap_ev": 3.744, "relaxation": {"converged": true, "steps": 8, "energy_change_ev": -0.119, "largest_force_left_ev_per_angstrom": 0.041}, "structure_from_the_learned_potential": {"cubic_cell_side_angstrom": 10.041, "positions_angstrom": {"Al": [[9.56, 3.677, 7.011], [4.074, 8.936, 9.316], [5.426, 6.663, 2.984], [6.161, 9.404, 1.127], [2.965, 4.402, 6.377], [3.233, 8.561, 2.156]], "N": [[3.409, 2.745, 10.022], [1.808, 7.684, 1.325], [7.842, 7.147, 7.881], [2.229, 4.84, 2.004], [2.733, 5.699, 9.516], [6.85, 5.565, 2.668], [6.597, 9.385, 9.298], [6.225, 2.252, 9.424], [9.565, 2.031, 6.231], [3.991, 5.827, 6.952], [1.244, 1.329, 8.345], [4.991, 7.347, 9.092]], "O": [[1.359, 2.329, 1.706], [6.908, 1.043, 7.124], [2.633, 4.435, 4.709], [8.729, 1.488, 9.901], [0.349, 3.753, 3.612], [1.769, 0.039, 6.104], [9.031, 7.376, 2.647], [6.804, 0.566, 2.153], [0.974, 3.738, 9.871], [1.022, 0.05, 0.83], [1.363, 4.348, 7.354], [7.656, 0.653, 4.71], [9.2, 1.491, 2.757], [8.584, 3.613, 8.461], [4.341, 9.395, 1.023], [5.652, 8.137, 6.749], [1.502, 1.349, 4.016], [2.386, 8.818, 8.999], [5.321, 3.625, 1.591], [9.814, 8.38, 9.476], [3.553, 2.855, 6.989], [6.483, 7.935, 2.099], [4.736, 7.007, 4.5], [0.478, 8.91, 4.144], [7.866, 3.718, 0.982], [4.477, 0.458, 8.375], [0.922, 6.313, 4.006], [8.728, 7.371, 5.237], [0.053, 5.974, 8.848], [9.244, 9.775, 6.887], [7.083, 2.886, 3.392], [8.074, 6.649, 0.392], [3.027, 9.294, 3.687], [9.004, 5.08, 6.254], [4.02, 6.841, 1.943], [6.554, 5.872, 5.924], [5.188, 4.677, 9.198]], "Si": [[1.23, 8.662, 0.083], [6.145, 0.794, 8.525], [7.643, 1.356, 3.247], [8.958, 7.058, 9.15], [1.304, 5.009, 8.858], [0.516, 0.755, 6.901], [5.031, 3.313, 0.021], [2.208, 3.507, 0.946], [9.818, 7.47, 4.05], [2.661, 6.258, 1.15], [7.722, 6.811, 1.937], [1.556, 4.875, 3.631], [6.358, 7.973, 8.255], [7.845, 2.849, 9.642], [0.519, 2.228, 3.137], [1.751, 9.854, 4.47], [8.25, 0.891, 6.202], [8.055, 6.345, 6.327], [4.257, 5.907, 8.641], [5.154, 6.719, 6.016], [6.804, 3.958, 2.209]], "Ti": [[3.093, 1.807, 8.303], [0.459, 1.541, 0.009]]}}, "structure_relaxed_by_dft": {"cubic_cell_side_angstrom": 10.041, "positions_angstrom": {"Al": [[9.524, 3.7, 6.984], [4.108, 8.931, 9.325], [5.434, 6.651, 2.994], [6.166, 9.411, 1.135], [2.957, 4.414, 6.391], [3.233, 8.571, 2.172]], "N": [[3.399, 2.742, 10.021], [1.82, 7.709, 1.312], [7.846, 7.141, 7.868], [2.216, 4.854, 2.024], [2.738, 5.678, 9.543], [6.867, 5.56, 2.655], [6.541, 9.372, 9.291], [6.223, 2.235, 9.421], [9.551, 2.046, 6.223], [4.017, 5.802, 6.97], [1.221, 1.347, 8.344], [5.001, 7.316, 9.138]], "O": [[1.355, 2.346, 1.709], [6.925, 1.043, 7.119], [2.637, 4.454, 4.718], [8.738, 1.476, 9.845], [0.359, 3.741, 3.637], [1.777, 0.068, 6.112], [9.048, 7.403, 2.62], [6.83, 0.601, 2.117], [0.968, 3.731, 9.878], [1.014, 0.072, 0.798], [1.355, 4.37, 7.37], [7.655, 0.638, 4.693], [9.207, 1.499, 2.76], [8.531, 3.623, 8.421], [4.35, 9.4, 1.039], [5.654, 8.104, 6.769], [1.516, 1.328, 3.998], [2.41, 8.84, 8.994], [5.336, 3.606, 1.599], [9.827, 8.384, 9.441], [3.504, 2.845, 7.016], [6.482, 7.94, 2.115], [4.725, 6.963, 4.511], [0.482, 8.917, 4.161], [7.873, 3.688, 0.967], [4.481, 0.46, 8.345], [0.897, 6.313, 4.029], [8.677, 7.392, 5.195], [0.042, 5.949, 8.916], [9.25, 9.77, 6.836], [7.11, 2.895, 3.405], [8.047, 6.671, 0.379], [3.044, 9.27, 3.726], [9.058, 5.134, 6.226], [4.011, 6.841, 1.971], [6.568, 5.854, 5.915], [5.191, 4.654, 9.215]], "Si": [[1.238, 8.68, 0.056], [6.144, 0.794, 8.507], [7.648, 1.365, 3.243], [8.952, 7.065, 9.143], [1.302, 5.01, 8.871], [0.501, 0.771, 6.889], [5.029, 3.293, 0.033], [2.206, 3.527, 0.95], [9.804, 7.483, 4.046], [2.664, 6.268, 1.166], [7.723, 6.828, 1.935], [1.537, 4.88, 3.656], [6.354, 7.937, 8.274], [7.843, 2.842, 9.618], [0.528, 2.22, 3.148], [1.762, 9.846, 4.489], [8.249, 0.887, 6.181], [8.057, 6.36, 6.303], [4.264, 5.884, 8.662], [5.165, 6.693, 6.026], [6.824, 3.947, 2.204]], "Ti": [[3.084, 1.77, 8.304], [0.451, 1.567, 0.006]]}}, "run_times": ["a learned potential's quench at 7 K/ps in LAMMPS, 4 melts to a run, 4 runs (398 to 403 atoms): 4,906 to 4,981 s each on 4 vCPUs (AMD EPYC).", "a learned potential's quench of 6 small cells in LAMMPS (78 atoms): 267 s on 4 vCPUs (AMD EPYC).", "r²SCAN relaxation, 6 runs (78 atoms): 17 to 61 s each on 16 vCPUs (AMD EPYC, Intel Xeon).", "r²SCAN single point, 6 runs (78 atoms): 6 to 9 s each on 16 vCPUs (AMD EPYC, Intel Xeon).", "HSE06 single point, 6 runs (78 atoms): 12 to 44 s each on 16 vCPUs (AMD EPYC, Intel Xeon)."]}